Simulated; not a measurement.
{"subject": "a clean grain boundary", "material": "CoSi2 (fluorite)", "boundary": "Σ15 (5-12)[11-2] symmetric tilt boundary", "method": "Plane-wave PAW DFT in our DFT code, at 0 K, without vibrations or spin–orbit coupling. The cell is a periodic bicrystal of 150 atoms, with two equivalent boundaries about 12 Å apart. r²SCAN relaxed its atoms (to 0.01 eV/Å, from a shaken start in place of the program's test for saddles) and its third vector, with the other two held at r²SCAN's bulk lattice. The boundary's energy is the bicrystal's excess over the perfect crystal, on the same k-points in the plane. The work of separation is the energy to part one boundary into two faces in the same repeat, so it has no plastic work and no larger reconstruction. The faces are as the cut leaves them, and may keep part of the boundary. r²SCAN relaxed the faces on a coarser mesh, and their energy is on the bicrystal's. The values in PBEsol and RPBE are single points on r²SCAN's structures, scaled evenly to each method's own bulk volume. The bicrystal's mesh has 48 k-points, a Gaussian smearing of 0.15 eV is extrapolated to none, and the smooth cutoff's middle is 510 eV in r²SCAN, 450 eV in PBEsol and 450 eV in RPBE. The search for lower electronic states was on for these energies.", "search": "Potentials only proposed the structures. 1,723 trials, many with annealing, varied the grains' slide and the boundary's number of atoms, in one coincidence cell alone, at the crystal's own composition. Most ran on the learned potential NEP89, and the learned potential PET-MAD ranked the best. The first two searches, which were independent, ended on the same energy. r²SCAN relaxed 4 candidates, and this is the lowest that ended soundly, or the simplest within 0.003 J/m² plus 0.7% of it. The cut is the weakest that the potential found among 139 flat and wavy ones, with the two weakest compared in r²SCAN.", "lab_check": "Our energies of conducting compounds' boundaries have no lab check, as we found no usable measurement.", "our_tests": "These are of samples from all our crystals. Of 62 boundaries searched again, about three times as long and from other seeds, 4 fell by 3 to 5% in energy and no other by over 1%. In 30, grains 1.7 times as thick changed the energy by 1.3% on average (at most 6.5%), and the excess volume by 0.03 Å (10% of its mean). Relaxing 13 again, with no symmetry and the program's own tolerances and test for saddles, left 12 within 0.5%, while one grain of the other transformed. On six, VASP's r²SCAN was within 3% of our DFT code's in the work of separation, and in the energy within 4%, or 0.003 J/m² for a twin of 0.02.", "doubts": ["Its work of separation is an upper bound, as a larger repeat or a further search may find a weaker cut.", "Some of these results are doubtful; see the notes after them."], "geometry": {"relation": "The upper grain is the lower one turned by 180° about the boundary's normal.", "disorientation_deg": 48.2, "lower_grain's_directions": {"x": "[11-2]", "y": "[021]"}, "r²SCAN_lattice_constants_A": [5.316, 5.316, 5.316], "in_series": ["symmetric tilt about [11-2], at 78.5° (the tilt angle, which is 0° on (1-10))"]}, "boundary_energy_J_m2": {"r²SCAN": 1.433, "PBEsol": 1.346, "RPBE": 1.176}, "work_of_separation_J_m2": {"r²SCAN": 2.82, "PBEsol": 2.98, "RPBE": 2.23}, "agreement": "The methods agree on the sign of the boundary's energy, and span 18% of r²SCAN's value. The methods agree on the sign of the work of separation, and span 27% of r²SCAN's value.", "r²SCAN_form": {"about": "A bond joins unlike atoms within 2.88 Å, so any between like atoms go uncounted. An atom is disturbed if its nearest shells, of twelve or more atoms, lie, as a root mean square, over a tenth of the shortest bond from their places in either grain. A hole's radius is the distance from its middle to the nearest nucleus. Counts are for one boundary.", "excess_volume_A3_per_A2": 0.24, "repeat_in_coincidence_cells": 1, "repeat's_area_A2": 77.4, "the_boundary's_plane_is": "no mirror or glide plane", "disturbed_atoms_per_nm2": 49.1, "net_bonds_missing_per_nm2": 5.2, "bonds_cut_in_separation_per_nm2": 20.7, "shortest_distances_A": {"bicrystal": {"Co–Co": 2.6, "Co–Si": 2.13, "Si–Si": 2.26}, "bulk": {"Co–Co": 3.76, "Co–Si": 2.3, "Si–Si": 2.66}}, "roomiest_hole's_radius_A": {"bicrystal": 2.4, "bulk": 2.3}}, "r²SCAN_sites": {"about": "The 12 most disturbed of the boundary's unlike sites, and then the bulk's.", "columns": ["element", "height_over_the_boundary_A", "in_each_repeat", "bonds", "shortest_bond_A", "mean_bond_A", "voronoi_volume_A3"], "rows": [["Co", 1.4, 1, 7, 2.25, 2.38, 11.4], ["Si", 0.17, 1, 3, 2.23, 2.26, 15.2], ["Co", 0.05, 1, 7, 2.24, 2.28, 12.0], ["Si", 0.05, 1, 4, 2.23, 2.27, 13.3], ["Co", 0.15, 1, 9, 2.29, 2.46, 12.0], ["Si", -1.03, 1, 3, 2.19, 2.27, 12.6], ["Si", 0.01, 1, 4, 2.32, 2.37, 14.7], ["Si", -1.0, 1, 3, 2.13, 2.22, 13.6], ["Co", -0.32, 1, 7, 2.25, 2.45, 13.3], ["Si", 1.22, 1, 4, 2.2, 2.34, 12.0], ["Si", 1.26, 1, 3, 2.15, 2.21, 12.7], ["Co", 1.51, 1, 7, 2.23, 2.28, 11.4], ["Co", "bulk", null, 8, 2.3, 2.3, 10.6], ["Si", "bulk", null, 4, 2.3, 2.3, 13.5]]}, "r²SCAN_other_forms": [{"repeat_in_coincidence_cells": 1, "boundary_energy_J_m2": 1.435, "excess_volume_A3_per_A2": 0.28}, {"repeat_in_coincidence_cells": 1, "boundary_energy_J_m2": 1.441, "excess_volume_A3_per_A2": 0.18}], "r²SCAN_structure": {"about": "The relaxed bicrystal, in Cartesian Å. One boundary lies at z = 12.37, and the other at about 0.", "cell": [[6.51, 0.0, 0.0], [0.0, 11.886, 0.0], [0.0, 0.0, 24.736]], "atoms": ["Si 6.37 7.55 0.01", "Co 4.63 1.20 0.05", "Si 0.99 4.23 0.05", "Co 3.22 4.79 0.15", "Si 0.97 10.18 0.17", "Si 0.22 1.86 0.53", "Si 5.34 5.30 1.22", "Si 5.57 11.44 1.26", "Si 4.30 8.97 1.30", "Co 1.18 6.10 1.40", "Si 4.42 2.98 1.46", "Co 1.22 0.05 1.51", "Si 3.32 6.65 1.81", "Si 3.37 0.68 1.93", "Co 0.12 3.68 2.03", "Co 5.49 7.25 2.23", "Si 2.34 4.17 2.38", "Si 2.27 10.18 2.44", "Co 4.41 10.66 2.91", "Si 1.10 7.81 2.95", "Si 1.20 1.85 2.97", "Co 3.38 2.44 3.40", "Si 0.12 11.36 3.48", "Si 0.05 5.43 3.50", "Co 2.26 6.03 3.77", "Si 5.50 8.93 3.89", "Si 5.52 3.03 3.95", "Co 1.19 9.53 4.31", "Si 4.43 6.61 4.32", "Si 4.43 0.62 4.36", "Si 3.34 4.24 4.84", "Si 3.35 10.14 4.88", "Co 0.08 1.25 4.89", "Si 2.27 1.86 5.35", "Si 2.26 7.75 5.35", "Co 5.49 4.84 5.38", "Si 1.22 11.35 5.80", "Si 1.19 5.41 5.80", "Co 4.44 8.33 5.82", "Si 0.11 8.95 6.29", "Co 3.37 0.06 6.30", "Si 0.08 3.05 6.36", "Co 2.27 3.66 6.79", "Si 5.52 0.69 6.82", "Si 5.49 6.57 6.86", "Si 4.45 10.15 7.25", "Co 1.18 7.15 7.29", "Si 4.44 4.23 7.35", "Co 0.13 10.77 7.69", "Si 3.38 1.87 7.73", "Si 3.35 7.73 7.76", "Si 2.30 11.37 8.25", "Si 2.26 5.38 8.32", "Co 5.53 2.45 8.36", "Si 1.18 8.98 8.68", "Si 1.20 3.06 8.74", "Co 4.42 5.97 8.88", "Si 0.11 0.62 9.17", "Co 3.35 9.53 9.18", "Si 0.08 6.59 9.19", "Si 5.50 10.15 9.57", "Co 2.36 1.32 9.69", "Si 5.49 4.19 9.88", "Si 4.42 7.80 10.21", "Si 4.49 1.80 10.27", "Co 1.15 4.76 10.32", "Co 0.09 8.50 10.67", "Si 3.38 11.29 10.68", "Si 3.39 5.37 10.83", "Si 2.37 8.91 11.14", "Co 5.61 11.75 11.17", "Si 2.35 3.04 11.22", "Si 1.28 6.70 11.34", "Si 1.23 0.69 11.37", "Co 4.47 3.63 12.05", "Si 0.14 4.33 12.38", "Co 1.88 10.69 12.41", "Si 5.52 7.65 12.42", "Co 3.29 7.09 12.52", "Si 5.54 1.71 12.54", "Si 6.29 10.02 12.90", "Si 1.17 6.59 13.59", "Si 0.94 0.44 13.63", "Si 2.21 2.91 13.67", "Co 5.33 5.79 13.77", "Si 2.09 8.90 13.83", "Co 5.29 11.83 13.88", "Si 3.19 5.24 14.17", "Si 3.14 11.21 14.30", "Co 6.39 8.21 14.40", "Co 1.02 4.63 14.60", "Si 4.17 7.72 14.75", "Si 4.24 1.70 14.80", "Co 2.10 1.22 15.27", "Si 5.41 4.08 15.32", "Si 5.31 10.04 15.33", "Co 3.13 9.45 15.77", "Si 6.39 0.52 15.85", "Si 6.46 6.45 15.87", "Co 4.25 5.86 16.13", "Si 1.01 2.96 16.26", "Si 0.99 8.86 16.32", "Co 5.32 2.35 16.68", "Si 2.09 5.28 16.68", "Si 2.08 11.27 16.72", "Si 3.17 7.64 17.21", "Si 3.16 1.74 17.25", "Co 6.43 10.63 17.26", "Si 4.24 10.03 17.71", "Si 4.25 4.14 17.72", "Co 1.02 7.04 17.74", "Si 5.29 0.54 18.17", "Si 5.32 6.47 18.17", "Co 2.07 3.55 18.19", "Si 6.40 2.94 18.65", "Co 3.14 11.82 18.67", "Si 6.43 8.83 18.73", "Co 4.24 8.23 19.16", "Si 0.99 11.20 19.19", "Si 1.02 5.31 19.23", "Si 2.06 1.74 19.61", "Co 5.33 4.74 19.66", "Si 2.07 7.66 19.71", "Co 6.38 1.12 20.06", "Si 3.13 10.02 20.10", "Si 3.16 4.15 20.13", "Si 4.21 0.52 20.62", "Si 4.25 6.50 20.69", "Co 0.98 9.43 20.73", "Si 5.33 2.90 21.05", "Si 5.31 8.82 21.10", "Co 2.09 5.91 21.25", "Si 6.40 11.27 21.54", "Co 3.16 2.36 21.55", "Si 6.43 5.29 21.56", "Si 1.01 1.73 21.94", "Co 4.15 10.56 22.05", "Si 1.02 7.70 22.25", "Si 2.09 4.08 22.58", "Si 2.02 10.09 22.64", "Co 5.36 7.12 22.69", "Co 6.42 3.38 23.03", "Si 3.13 0.59 23.05", "Si 3.12 6.51 23.20", "Si 4.14 2.97 23.51", "Co 0.90 0.13 23.54", "Si 4.16 8.85 23.58", "Si 5.23 5.19 23.71", "Si 5.28 11.19 23.74", "Co 2.04 8.26 24.42"]}, "notes_on_the_results": {"doubts": ["So one of another composition may be lower.", "Few or none of the search's random starts led straight to this form, so a lower one may well exist.", "In r²SCAN the cleaved cell is spin-polarised."]}, "run_times": ["search for the boundary's low forms, on the learned potential NEP89 (in LAMMPS) and the learned potential PET-MAD, 2 runs: 1,467 to 1,488 s each on 16 vCPUs (AMD EPYC).", "r²SCAN relaxation of the bulk, in our DFT code (3 atoms): 19 s on 16 vCPUs (AMD EPYC).", "r²SCAN relaxation of one form of the boundary, with single points of it and of the perfect crystal, in our DFT code, 4 runs (150 to 156 atoms): 406 to 593 s each on 32 vCPUs (AMD EPYC, Intel Xeon).", "r²SCAN single points of the bicrystal and the perfect crystal, in our DFT code, 3 runs (150 atoms): 544 to 1,155 s each on 32 vCPUs (AMD EPYC).", "search for the weakest cut, on the learned potential PET-MAD (150 atoms): 472 s on 16 vCPUs (AMD EPYC).", "r²SCAN relaxation and single point of the cleaved cell, in our DFT code, 2 runs (150 atoms): 2,101 to 2,273 s each on 32 vCPUs (AMD EPYC, Intel Xeon).", "PBEsol relaxation of the bulk, in our DFT code (3 atoms): 15 s on 16 vCPUs (AMD EPYC).", "PBEsol single points of the bicrystal and the perfect crystal, in our DFT code (150 atoms): 253 s on 32 vCPUs (AMD EPYC).", "PBEsol single point of the cleaved cell, in our DFT code (150 atoms): 237 s on 32 vCPUs (AMD EPYC).", "RPBE relaxation of the bulk, in our DFT code (3 atoms): 15 s on 16 vCPUs (AMD EPYC).", "RPBE single points of the bicrystal and the perfect crystal, in our DFT code (150 atoms): 282 s on 32 vCPUs (AMD EPYC).", "RPBE single point of the cleaved cell, in our DFT code (150 atoms): 556 s on 32 vCPUs (Intel Xeon)."]}